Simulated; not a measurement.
{"formula": "Fr2CdTe2", "space_group": "Ibam", "property": "relaxed structure and formation energy", "method": {"name": "r²SCAN+rVV10", "program": "dft", "known_error": "On compounds with a large volume per atom in our tests, it missed measured formation enthalpies by 0.06 eV per atom and volumes by 1.7% on average."}, "notes": ["A learned potential took the relaxation's first steps, and DFT finished it. No distortion of lower symmetry was looked for, except any that an order of spins or orbitals brings, so the crystal may be unstable against one.", "The values with spin–orbit coupling rest on a further run, with no atom moved. All the others leave it out.", "The hull is built from a list of measured and predicted phases of these elements, in the same method. Most of those were relaxed by a learned potential and then loosely by DFT, which in a few left the potential's cell as it was.", "Our list of phases has no other structure of this formula, so none was compared.", "Nearly all the compounds of Fr from which the hull is built are copies of like elements' compounds, so a missing competing phase is likelier than usual.", "Francium has no stable isotope, so this crystal is radioactive.", "The gap in r²SCAN+rVV10 is typically 20 to 30% too narrow, by our tests.", "With spin–orbit coupling a gap in r²SCAN+rVV10 is usually too narrow, so it needn't be nearer the real one than the gap without."], "values": {"formation_energy_eV_per_atom": -1.04, "energy_above_hull_meV_per_atom": 0, "band_gap_eV": 2.08, "gap_is_direct": false, "least_direct_gap_eV": 2.16, "density_g_per_cm3": 5.8, "volume_Å3_per_atom": 46.56, "magnetic_order": "none", "formation_energy_with_spin_orbit_eV_per_atom": -1.039, "band_gap_with_spin_orbit_eV": 1.9, "least_direct_gap_with_spin_orbit_eV": 1.92, "dimensions_of_bonding": 3, "is_polar": false, "nearest_neighbours_Å": {"Cd–Te": 2.87, "Fr–Cd": 3.92}, "neighbours": {"Fr": "2 Cd at 3.92 Å, 6 Te at 3.94 to 4.16 Å and 2 Fr at 4.66 Å [FrTe₆ octahedron, angles 65 to 104°]", "Cd": "4 Te at 2.87 Å, 2 Cd at 3.72 Å and 4 Fr at 3.92 Å [CdTe₄ tetrahedron, angles 99 to 117°]", "Te": "2 Cd at 2.87 Å (81° apart) and 6 Fr at 3.94 to 4.16 Å"}, "lowest_mixture_of_other_formulas": [{"formula": "Fr6CdTe4", "space_group": "P6_3mc", "share_of_atoms": 0.55, "formation_energy_eV_per_atom": -1.125, "structure_is_by_analogy": true}, {"formula": "Fr2Cd3Te4", "space_group": "Ibam", "share_of_atoms": 0.45, "formation_energy_eV_per_atom": -0.849, "structure_is_by_analogy": true}], "energy_above_that_mixture_meV_per_atom": -39}, "structure": {"cell": {"a": 8.019, "b": 15.59, "c": 7.448}, "sites": [["Fr", "8j", 0.1748, 0.3551, 0], ["Cd", "4a", 0, 0, 0.25], ["Te", "8j", 0.1873, 0.1021, 0]], "relaxed_in": "r²SCAN+rVV10", "before_relaxation": {"source": "a guess, made by putting other elements into another crystal's structure, with its cell estimated from like compounds, by learned potentials and a fit to DFT's volumes", "space_group": "Ibam", "cell": {"a": 8.084, "b": 15.605, "c": 7.615}, "sites": [["Fr", "8j", 0.1752, 0.3582, 0], ["Cd", "4a", 0, 0, 0.25], ["Te", "8j", 0.1873, 0.1042, 0]]}}, "notes_on_the_results": {"notes": ["Through its 4 Te, Cd shares edges with 2 Cd. That count leaves out Fr.", "The formation energy is relative to bcc Fr (a calculated form, as the solid has never been made), hcp Cd and trigonal Te.", "The relaxed crystal is itself among the listed phases, one built by analogy with a form of Cs₂CdTe₂.", "No moments survive from a start with parallel spins.", "The band gap is indirect, from a point near k = (0, 1, 0.22) to Γ. The least direct gap lies at Γ. Here k is in the reciprocal axes of the conventional cell."]}, "run_times": {"relaxation_and_ground_state": ["The learned potential PET-MAD, first guess at the structure, which DFT may not use (10 atoms): 12 s on 4 vCPUs (AMD EPYC).", "r²SCAN+rVV10 single point, 2 runs (10 atoms): 60 s (16 k-points) and 2.9 min (3×3×3 k-mesh, spin-polarised) on 4 vCPUs (Intel Xeon).", "r²SCAN+rVV10 relaxation (10 atoms, 3×3×3 k-mesh, 7 steps): 5.6 min on 4 vCPUs (Intel Xeon).", "r²SCAN+rVV10 relaxation (10 atoms, 96 k-points, 2 steps): 36 s on 16 vCPUs (Intel Xeon).", "r²SCAN+rVV10 single point with band energies (10 atoms, 3×3×3 k-mesh, bands at 59 k-points): 29 s on 16 vCPUs (Intel Xeon).", "r²SCAN+rVV10 single point with band energies, 2 runs (10 atoms, 3×3×3 k-mesh): 74 s (bands at 11 k-points) and 79 s (bands at 23 k-points) on 4 vCPUs (Intel Xeon).", "r²SCAN+rVV10+SOC single point with band energies, 2 runs (10 atoms, 16 k-points): 2.7 min (bands at 11 k-points) and 7.6 min (with a search for the band edges over many further k-points) on 16 vCPUs (Intel Xeon).", "Together these used 3.8 vCPU-hours."]}}